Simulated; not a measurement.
{"material": "F-43m BeTe(110) on I-42d AgGaTe₂(101)", "family": "junctions of semiconductors and insulators", "design": {"substrate": "AgGaTe2", "film": "BeTe", "fit": 1}, "method": "One abrupt interface between two stoichiometric slabs in vacuum, at 0 K, with the film strained to the substrate. Indices are on the axes of each space group's standard setting. Each crystal was relaxed beforehand in r²SCAN+rVV10 in VASP. The learned potential PET-MAD ranked its faces and endings, and with D3 chose the arrangement, and but for magnetic metals and some other magnets set the film's thinning and inner displacements and each slab's far face, which DFT holds as they are. r²SCAN+rVV10 in our DFT code (PAW, 480 eV, dipole correction) relaxed up to 6 Å on each side of the interface, and the same atoms of each slab alone, for up to three pairs of endings. The values are those of the pair with the highest work of separation less the cost of its two cuts, which is the potential's less what the bare slabs gain in DFT. Band edges are those of the unstrained bulk crystals in HSE06, plus any spin–orbit shift from r²SCAN in VASP, lined up by the atoms' potentials in each slab's middle, and followed to the interface along any field there.", "check_against_measurements": {"summary": "The valence offsets were compared with published measurements on 103 pairs, whatever face was measured, and the conduction offsets on 40, many of them derived from measured gaps. They were 0.91 and 0.93 eV off (root mean square). Half of the valence offsets were within 0.38 eV, but 19 missed by over 1 eV, and the worst by 3.9 eV. Sorted afterwards, those with a face that is said to be made neutral by a partly filled plane, or with a warning of a field, did no better than predicting no change, and those with a gap of over 6 eV were about 1.2 eV off. The work and the dipole are unchecked. About a fifth of the library was added after this comparison: most of its magnets, ordered alloys and semimetals, every crystal of over 24 atoms, and those with Pr, Nd or a noble gas.", "properties": {"valence offset": {"bar": "missed, with a mean error in a change of 0.92 eV, against a bar of 0.35 and 1.76 for predicting no change", "least_change_taken_as_resolved": "0.95 eV"}, "conduction offset": {"bar": "missed, with a mean error in a change of 0.70 eV, against a bar of 0.35 and 1.42 for predicting no change", "least_change_taken_as_resolved": "0.95 eV"}}}, "known_limit": "Our DFT code often warns that a k-mesh, which is shifted off Γ, lacks the crystal's symmetry. For 107 bulk crystals with that warning, the HSE06 gaps were within 0.1 eV of VASP's. Its effect on the slabs is untested.", "warnings": ["Nothing tests how far the two crystals would react in time, or whether this interface could be grown. Other faces, endings or oxygen contents can give very different values."], "caution": "Some of these results are doubtful; see the notes after them.", "substrate": {"formula": "AgGaTe2", "space_group": "I-42d", "lattice_lengths_A": [6.32, 6.32, 12.068], "face": "(101)", "cells_in_the_ending": 1, "outer_planes_before_relaxing": "Ag, Te at 0.7 Å, Ag at 1.4 Å, Te at 2.2 Å", "on_the_relaxed_bare_face": "each element's outermost atom lies at a depth of 0.0 Å for Te, 0.7 Å for Ag and 2.4 Å for Ga", "hse06_gap_eV": 1.06, "r2scan_rvv10_gap_without_spin_orbit_coupling_eV": 0.77, "spin_orbit_coupling_included": true, "bare_ionisation_energy_eV": 5.12, "bare_electron_affinity_eV": 4.06}, "film": {"formula": "BeTe", "space_group": "F-43m", "lattice_lengths_A": [5.645, 5.645, 5.645], "face": "(110)", "cells_in_the_ending": 1, "outer_planes_before_relaxing": "BeTe, BeTe at 2.0 Å", "on_the_relaxed_bare_face": "each element's outermost atom lies at a depth of 0.0 Å for Te and 0.7 Å for Be", "note": "The lattice lengths are the unstrained crystal's, and the bare levels the strained film's.", "hse06_gap_eV": 2.38, "r2scan_rvv10_gap_without_spin_orbit_coupling_eV": 2.3, "spin_orbit_coupling_included": true, "bare_ionisation_energy_eV": 5.29, "bare_electron_affinity_eV": 2.91}, "fit": "6 cells of BeTe(110) on 3 of AgGaTe₂(101), with [1-10] along [1-3-1], in 129.1 Å² and 216 atoms; the film is strained by −1.5% and −3.0% in the plane and +1.3% along its normal", "values": {"valence_offset_eV": -0.27, "conduction_offset_eV": 1.05, "work_of_separation_J_per_m2": 0.23, "shortest_distance_across_A": 2.49, "interface_dipole_eV": -0.09, "alignment": "straddling (type I), with the lower conduction edge in AgGaTe₂ and the higher valence edge in AgGaTe₂"}, "standard_errors": {}, "definitions": {"valence_offset_eV": "The film's valence edge less the substrate's.", "conduction_offset_eV": "The film's conduction edge less the substrate's.", "work_of_separation_J_per_m2": "The energy to part the interface into two relaxed slabs, with the film still strained.", "shortest_distance_across_A": "The shortest distance between an atom of the substrate and one of the film.", "interface_dipole_eV": "How far joining raises the film's levels against the substrate's, from where a common vacuum level puts them."}, "search": ["the learned potential PET-MAD, with D3's dispersion, relaxed 64 placings of 2 pairs of endings, and has a work of separation of 0.24 J/m² for this one", "AgGaTe₂ ends, before relaxing and in one cell of its face, in Ag, Te at 0.7 Å, Ag at 1.4 Å, Te at 2.2 Å", "BeTe ends, before relaxing and in one cell of its face, in BeTe, BeTe at 2.0 Å"], "other_endings": ["in the same DFT with AgGaTe₂ ending in Te, Ga at 0.6 Å, Te at 1.3 Å, Ga at 2.0 Å, which ranks 0.08 J/m² behind: valence offset −0.14 eV, conduction offset +1.19 eV, dipole −0.07 eV and work of separation 0.15 J/m², with a bare ionisation energy of 5.22 eV for AgGaTe₂ and Te–Te nearest across (its joined cell's furthest atom, of Ga, moved 0.85 Å)"], "bonding": "shortest distance across 2.49 Å (Be–Te, the film's atom first); contacts within 1.17 times their covalent radii and 0.7 Å of both atoms' shortest: Be–Te 1.5 per nm² at 2.49–2.54 Å, Te–Ag 3.1 per nm² at 2.81–3.02 Å", "structure": {"cell_A": [[9.479, 6.811, 0.0], [-9.479, 6.811, 0.0], [0.0, 0.0, 56.0]], "symbols": "Te Ga Te Ga Te Ag Te Ag Te Ga Te Ga Te Ag Te Ag Te Ga Te Ga Te Ag Te Ag Te Ga Te Ga Te Ag Te Ag Te Ga Te Ga Te Ag Te Ag Te Ga Te Ga Te Ag Te Ag Te Ga Te Ga Te Ag Te Ag Te Ga Te Ga Te Ag Te Ag Te Ga Te Ga Te Ag Te Ag Te Ga Te Ga Te Ag Te Ag Te Ga Te Ga Te Ag Te Ag Te Ga Te Ga Te Ag Te Ag Be Te Be Te Be Te Be Te Be Te Be Te Be Te Be Te Be Te Be Te Be Te Be Te Be Te Be Te Be Te Be Te Be Te Be Te Be Te Be Te Be Te Be Te Be Te Be Te Be Te Be Te Be Te Be Te Be Te Be Te Be Te Be Te Be Te Be Te Be Te Be Te Be Te Be Te Be Te Be Te Be Te Be Te Be Te Be Te Be Te Be Te Be Te Be Te Be Te Be Te Be Te Be Te Be Te Be Te Be Te Be Te Be Te Be Te Be Te Be Te", "substrate_atoms": 96, "positions_from_the_learned_potential_A": [[-1.5, 8.07, 7.17], [-0.39, 10.02, 8.38], [-4.73, 5.49, 8.11], [3.13, 7.41, 9.04], [1.7, 9.55, 9.8], [-6.18, 4.96, 10.42], [-1.73, 6.87, 11.18], [-0.03, 8.94, 11.88], [-4.74, 4.28, 12.7], [0.0, 13.1, 13.3], [1.69, 8.36, 14.0], [3.16, 10.43, 14.7], [1.58, 12.45, 15.3], [-0.0, 7.76, 16.1], [-1.69, 9.83, 16.8], [-0.0, 11.9, 17.5], [1.58, 7.21, 18.3], [3.16, 9.22, 18.9], [1.69, 11.29, 19.6], [-6.32, 6.55, 20.3], [-1.58, 8.57, 20.9], [-0.0, 10.69, 21.7], [-4.85, 5.95, 22.4], [3.16, 8.02, 23.1], [1.58, 10.13, 23.93], [-6.43, 5.43, 24.44], [-1.43, 7.48, 25.23], [0.19, 9.43, 26.08], [-4.73, 4.86, 26.33], [-3.44, 7.24, 27.07], [1.64, 8.05, 27.94], [3.17, 10.3, 28.0], [1.66, 1.26, 7.17], [2.77, 3.21, 8.38], [-1.57, 12.3, 8.11], [-3.19, 7.41, 9.04], [-4.62, 9.55, 9.8], [6.46, 4.96, 10.42], [-8.05, 6.87, 11.18], [-6.35, 8.94, 11.88], [-1.58, 11.09, 12.7], [3.16, 6.29, 13.3], [-4.63, 8.36, 14.0], [-3.16, 10.43, 14.7], [4.74, 5.64, 15.3], [-6.32, 7.76, 16.1], [1.47, 3.02, 16.8], [3.16, 5.09, 17.5], [-4.74, 7.21, 18.3], [-3.16, 9.22, 18.9], [4.85, 4.48, 19.6], [6.32, 6.55, 20.3], [1.58, 1.76, 20.9], [3.16, 3.88, 21.7], [7.79, 5.95, 22.4], [-3.16, 8.02, 23.1], [-4.69, 10.15, 23.92], [6.4, 5.32, 24.59], [-7.84, 7.51, 25.27], [3.15, 2.8, 25.9], [-1.42, 11.5, 26.67], [-0.56, 0.62, 26.96], [-5.32, 8.89, 28.23], [-2.69, 9.72, 28.33], [4.82, 8.07, 7.17], [-3.55, 3.21, 8.38], [1.59, 5.49, 8.11], [-0.03, 0.6, 9.04], [-1.46, 2.74, 9.8], [0.14, 4.96, 10.42], [4.59, 6.87, 11.18], [6.29, 8.94, 11.88], [1.58, 4.28, 12.7], [-3.16, 6.29, 13.3], [-1.47, 1.55, 14.0], [-0.0, 3.62, 14.7], [-1.58, 5.64, 15.3], [6.32, 7.76, 16.1], [4.63, 9.83, 16.8], [-3.16, 5.09, 17.5], [7.9, 7.21, 18.3], [-0.0, 2.41, 18.9], [-1.47, 4.48, 19.6], [-0.0, 6.55, 20.3], [4.74, 8.57, 20.9], [-3.16, 3.88, 21.7], [1.47, 5.95, 22.4], [-0.0, 1.21, 23.1], [-1.49, 3.41, 23.76], [0.03, 5.39, 24.51], [4.84, 7.37, 25.21], [-3.22, 2.78, 25.57], [1.74, 4.91, 26.41], [4.52, 7.58, 28.06], [-2.41, 2.36, 27.94], [0.01, 3.57, 28.0], [-5.61, 7.32, 48.16], [-4.68, 9.36, 48.83], [4.13, 3.56, 46.7], [-4.6, 5.86, 46.6], [-5.36, 6.98, 44.59], [-4.6, 9.27, 44.63], [4.12, 3.57, 42.6], [-4.59, 5.85, 42.6], [-5.36, 6.97, 40.58], [-4.59, 9.26, 40.58], [4.12, 3.57, 38.56], [-4.59, 5.85, 38.56], [-5.36, 6.97, 36.54], [-4.59, 9.26, 36.54], [4.12, 3.56, 34.48], [-4.57, 5.85, 34.53], [-5.26, 6.97, 32.47], [-4.63, 9.3, 32.39], [3.98, 3.52, 30.26], [-4.62, 5.88, 30.35], [-2.45, 2.78, 48.16], [-1.52, 4.82, 48.83], [-2.19, 5.83, 46.7], [-1.44, 1.32, 46.6], [-2.2, 2.44, 44.59], [-1.44, 4.73, 44.63], [-2.2, 5.84, 42.6], [-1.43, 1.31, 42.6], [-2.2, 2.43, 40.58], [-1.43, 4.72, 40.58], [-2.2, 5.84, 38.56], [-1.43, 1.31, 38.56], [-2.2, 2.43, 36.54], [-1.43, 4.72, 36.54], [-2.19, 5.84, 34.56], [-1.43, 1.3, 34.58], [-2.21, 2.44, 32.6], [-1.43, 4.72, 32.55], [-2.4, 6.12, 30.94], [-1.4, 1.2, 30.72], [0.71, 11.86, 48.16], [-7.84, 7.09, 48.83], [0.97, 1.29, 46.7], [1.72, 10.4, 46.6], [0.96, 11.53, 44.59], [-7.76, 7.0, 44.63], [0.96, 1.3, 42.6], [1.73, 10.39, 42.6], [0.96, 11.51, 40.58], [-7.75, 6.99, 40.58], [0.96, 1.3, 38.56], [1.73, 10.39, 38.56], [0.96, 11.51, 36.54], [-7.75, 6.99, 36.54], [0.97, 1.36, 34.58], [1.73, 10.37, 34.54], [0.97, 11.57, 32.6], [-7.65, 6.99, 32.65], [0.83, 1.56, 31.09], [1.6, 10.68, 30.46], [3.87, 7.32, 48.16], [4.8, 9.36, 48.83], [4.13, 10.37, 46.7], [4.88, 5.86, 46.6], [4.12, 6.98, 44.59], [4.88, 9.27, 44.63], [4.12, 10.38, 42.6], [4.89, 5.85, 42.6], [4.12, 6.97, 40.58], [4.89, 9.26, 40.58], [4.12, 10.38, 38.56], [4.89, 5.85, 38.56], [4.12, 6.97, 36.54], [4.89, 9.26, 36.54], [4.12, 10.37, 34.54], [4.85, 5.86, 34.47], [4.09, 6.91, 32.37], [4.88, 9.2, 32.53], [3.89, 10.68, 30.99], [4.85, 5.83, 30.24], [-2.45, 9.59, 48.16], [-1.52, 11.63, 48.83], [7.29, 5.83, 46.7], [-1.44, 8.13, 46.6], [-2.2, 9.26, 44.59], [-1.44, 11.54, 44.63], [7.28, 5.84, 42.6], [-1.43, 8.12, 42.6], [-2.2, 9.24, 40.58], [-1.43, 11.53, 40.58], [7.28, 5.84, 38.56], [-1.43, 8.12, 38.56], [-2.2, 9.24, 36.54], [-1.43, 11.53, 36.54], [7.24, 5.84, 34.56], [-1.43, 8.11, 34.52], [-2.24, 9.18, 32.48], [-1.43, 11.44, 32.61], [7.05, 5.98, 31.02], [-1.49, 8.21, 30.36], [0.71, 5.05, 48.16], [1.64, 7.09, 48.83], [0.97, 8.1, 46.7], [1.72, 3.59, 46.6], [0.96, 4.71, 44.59], [1.72, 7.0, 44.63], [0.96, 8.11, 42.6], [1.73, 3.58, 42.6], [0.96, 4.7, 40.58], [1.73, 6.99, 40.58], [0.96, 8.11, 38.56], [1.73, 3.58, 38.56], [0.96, 4.7, 36.54], [1.73, 6.99, 36.54], [0.98, 8.09, 34.46], [1.73, 3.64, 34.5], [0.97, 4.78, 32.46], [1.69, 7.07, 32.32], [0.9, 8.39, 30.3], [1.58, 3.65, 30.41]], "relaxed_positions_A": [[-1.5, 8.07, 7.17], [-0.39, 10.02, 8.38], [-4.73, 5.49, 8.11], [3.13, 7.41, 9.04], [1.7, 9.55, 9.8], [-6.18, 4.96, 10.42], [-1.73, 6.87, 11.18], [-0.03, 8.94, 11.88], [-4.74, 4.28, 12.7], [0.0, 13.1, 13.3], [1.69, 8.36, 14.0], [3.16, 10.43, 14.7], [1.58, 12.45, 15.3], [0.0, 7.76, 16.1], [-1.69, 9.83, 16.8], [0.0, 11.9, 17.5], [1.58, 7.21, 18.3], [3.16, 9.22, 18.9], [1.69, 11.29, 19.6], [-6.32, 6.55, 20.3], [-1.58, 8.57, 20.9], [0.0, 10.69, 21.7], [-4.85, 5.95, 22.4], [3.16, 8.02, 23.1], [1.57, 10.12, 23.93], [-6.47, 5.44, 24.42], [-1.41, 7.5, 25.23], [0.21, 9.44, 26.11], [-4.76, 4.86, 26.28], [-3.45, 7.22, 27.01], [1.62, 8.03, 27.96], [3.21, 10.23, 27.94], [1.66, 1.26, 7.17], [2.77, 3.21, 8.38], [-1.57, 12.3, 8.11], [-3.19, 7.41, 9.04], [-4.62, 9.55, 9.8], [6.46, 4.96, 10.42], [-8.05, 6.87, 11.18], [-6.35, 8.94, 11.88], [-1.58, 11.09, 12.7], [3.16, 6.29, 13.3], [-4.63, 8.36, 14.0], [-3.16, 10.43, 14.7], [4.74, 5.64, 15.3], [-6.32, 7.76, 16.1], [1.47, 3.02, 16.8], [3.16, 5.09, 17.5], [-4.74, 7.21, 18.3], [-3.16, 9.22, 18.9], [4.85, 4.48, 19.6], [6.32, 6.55, 20.3], [1.58, 1.76, 20.9], [3.16, 3.88, 21.7], [7.79, 5.95, 22.4], [-3.16, 8.02, 23.1], [-4.68, 10.15, 23.91], [6.4, 5.33, 24.58], [-7.85, 7.51, 25.26], [3.17, 2.78, 25.88], [-1.43, 11.51, 26.69], [-0.55, 0.62, 26.95], [-5.32, 8.86, 28.22], [-2.7, 9.68, 28.28], [4.82, 8.07, 7.17], [-3.55, 3.21, 8.38], [1.59, 5.49, 8.11], [-0.03, 0.6, 9.04], [-1.46, 2.74, 9.8], [0.14, 4.96, 10.42], [4.59, 6.87, 11.18], [6.29, 8.94, 11.88], [1.58, 4.28, 12.7], [-3.16, 6.29, 13.3], [-1.47, 1.55, 14.0], [0.0, 3.62, 14.7], [-1.58, 5.64, 15.3], [6.32, 7.76, 16.1], [4.63, 9.83, 16.8], [-3.16, 5.09, 17.5], [7.9, 7.21, 18.3], [0.0, 2.41, 18.9], [-1.47, 4.48, 19.6], [0.0, 6.55, 20.3], [4.74, 8.57, 20.9], [-3.16, 3.88, 21.7], [1.47, 5.95, 22.4], [0.0, 1.21, 23.1], [-1.49, 3.41, 23.75], [0.03, 5.4, 24.52], [4.83, 7.37, 25.22], [-3.24, 2.79, 25.53], [1.75, 4.88, 26.39], [4.54, 7.61, 28.07], [-2.39, 2.4, 27.89], [0.03, 3.55, 27.99], [-5.6, 7.31, 48.19], [-4.67, 9.36, 48.85], [4.14, 3.55, 46.73], [-4.59, 5.85, 46.63], [-5.36, 6.98, 44.62], [-4.59, 9.27, 44.65], [4.13, 3.56, 42.63], [-4.59, 5.85, 42.63], [-5.35, 6.97, 40.6], [-4.59, 9.26, 40.6], [4.13, 3.56, 38.58], [-4.59, 5.85, 38.58], [-5.35, 6.97, 36.56], [-4.59, 9.26, 36.56], [4.13, 3.56, 34.49], [-4.57, 5.84, 34.54], [-5.27, 6.96, 32.49], [-4.63, 9.29, 32.4], [4.0, 3.53, 30.28], [-4.62, 5.89, 30.37], [-2.44, 2.77, 48.19], [-1.51, 4.82, 48.85], [-2.18, 5.82, 46.73], [-1.43, 1.31, 46.63], [-2.2, 2.44, 44.62], [-1.43, 4.73, 44.65], [-2.19, 5.83, 42.63], [-1.43, 1.31, 42.63], [-2.19, 2.43, 40.6], [-1.43, 4.71, 40.6], [-2.19, 5.83, 38.58], [-1.43, 1.31, 38.58], [-2.19, 2.43, 36.56], [-1.43, 4.71, 36.56], [-2.19, 5.83, 34.58], [-1.43, 1.31, 34.59], [-2.21, 2.44, 32.61], [-1.42, 4.72, 32.56], [-2.39, 6.12, 30.93], [-1.39, 1.2, 30.74], [0.72, 11.86, 48.19], [-7.83, 7.09, 48.85], [0.98, 1.28, 46.73], [1.73, 10.39, 46.63], [0.96, 11.52, 44.62], [-7.75, 7.0, 44.65], [0.97, 1.29, 42.63], [1.73, 10.39, 42.63], [0.97, 11.51, 40.6], [-7.75, 6.99, 40.6], [0.97, 1.29, 38.58], [1.73, 10.39, 38.58], [0.97, 11.51, 36.56], [-7.75, 6.99, 36.56], [0.97, 1.35, 34.6], [1.74, 10.37, 34.56], [0.97, 11.56, 32.6], [-7.65, 6.98, 32.68], [0.85, 1.55, 31.11], [1.6, 10.7, 30.45], [3.88, 7.31, 48.19], [4.81, 9.36, 48.85], [4.14, 10.37, 46.73], [4.89, 5.85, 46.63], [4.12, 6.98, 44.62], [4.89, 9.27, 44.65], [4.13, 10.37, 42.63], [4.89, 5.85, 42.63], [4.13, 6.97, 40.6], [4.89, 9.26, 40.6], [4.13, 10.37, 38.58], [4.89, 5.85, 38.58], [4.13, 6.97, 36.56], [4.89, 9.26, 36.56], [4.13, 10.36, 34.55], [4.86, 5.86, 34.49], [4.1, 6.91, 32.38], [4.88, 9.2, 32.52], [3.89, 10.67, 30.98], [4.86, 5.84, 30.25], [-2.44, 9.59, 48.19], [-1.51, 11.63, 48.85], [7.3, 5.82, 46.73], [-1.43, 8.12, 46.63], [-2.2, 9.25, 44.62], [-1.43, 11.54, 44.65], [7.29, 5.83, 42.63], [-1.43, 8.12, 42.63], [-2.19, 9.24, 40.6], [-1.43, 11.53, 40.6], [7.29, 5.83, 38.58], [-1.43, 8.12, 38.58], [-2.19, 9.24, 36.56], [-1.43, 11.53, 36.56], [7.25, 5.84, 34.58], [-1.43, 8.1, 34.53], [-2.23, 9.18, 32.49], [-1.42, 11.43, 32.64], [7.07, 5.97, 31.02], [-1.48, 8.23, 30.36], [0.72, 5.04, 48.19], [1.65, 7.09, 48.85], [0.98, 8.1, 46.73], [1.73, 3.58, 46.63], [0.96, 4.71, 44.62], [1.73, 7.0, 44.65], [0.97, 8.1, 42.63], [1.73, 3.58, 42.63], [0.97, 4.7, 40.6], [1.73, 6.99, 40.6], [0.97, 8.1, 38.58], [1.73, 3.58, 38.58], [0.97, 4.7, 36.56], [1.73, 6.99, 36.56], [0.98, 8.08, 34.48], [1.73, 3.63, 34.52], [0.97, 4.77, 32.47], [1.7, 7.07, 32.34], [0.92, 8.4, 30.32], [1.58, 3.65, 30.41]], "largest_force_eV_per_A": 0.058}, "notes_on_the_results": {"warnings": ["The joined cell has rearranged, moving an atom of Ag in AgGaTe₂ by 1.8 Å, and another search could end elsewhere.", "Alone, the slab of AgGaTe₂ has rearranged, moving an atom of Ag by 1.3 Å, much as in the joined cell. Its bare levels are that slab's, and the work is measured against it."]}, "run_times": ["structure search with the learned potential PET-MAD and D3 (216 atoms): 561 s on 16 vCPUs (AMD EPYC).", "r²SCAN+rVV10 potentials and edges of a bulk crystal in our DFT code, 2 runs (2 to 8 atoms): 4 to 8 s each on 16 vCPUs (AMD EPYC).", "HSE06 band edges of a bulk crystal in our DFT code, 2 runs (2 to 8 atoms): 6 to 13 s each on 16 vCPUs (AMD EPYC, Intel Xeon).", "r²SCAN+rVV10 relaxation of a slab in our DFT code, 5 runs (96 to 216 atoms): 99 to 814 s each on 16 vCPUs (AMD EPYC, Intel Xeon).", "r²SCAN+rVV10 single point of a slab in our DFT code, 5 runs (96 to 216 atoms): 69 to 378 s each on 16 vCPUs (AMD EPYC, Intel Xeon)."]}